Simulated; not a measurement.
{"property": "segregation of a dopant, solute or vacancy to a planar fault", "host": "SiC", "host_structure": "4H", "fault": "triple Shockley stacking fault (5,3) on (0 0 0 1)", "guest": "Pb on a site of Si, neutral", "series": ["Guests on sites of Si at the triple Shockley stacking fault (5,3) on (0 0 0 1) in 4H-SiC"], "definition": "A segregation energy is that of the cell with the guest at a site, less that with it at the reference, 14.2 Å from the fault's middle. A negative one means that the fault binds the guest. The fault's numbers are Zhdanov's, counted towards the Si face. The record is for this charge alone, which needn't be the stable one. The perfect crystal has two unlike sites, and the reference is the lower, which is hexagonal. Far from the fault the cubic one lies 0.092 eV higher in r²SCAN, and that much of such a site's energy isn't the fault's doing.", "method": "r²SCAN in VASP 6.6.1, with plane waves and PAW, in a fixed periodic cell of 288 sites, in which the faults lie 30 Å apart and the guest 10.7 Å from its images. The learned potential PET-MAD, which knows no charge, relaxed 24 starts, with the guest or its neighbours pushed off each site. r²SCAN relaxed every atom, from each ideal site, shaken and without symmetry. It took the PAW files C, Si and Pb_d, and our own optimiser moved the atoms. Any Bader charges are critic2's, on VASP's grid, and any moments are within the PAW spheres. The plane waves had a cutoff of 500 eV, with Gaussian smearing of 0.01 eV, and energies are taken to zero width. The k-mesh was 2×2×1, shifted off Γ. Each final structure was run with and without spin, unless it had closed shells and a gap of over 0.4 eV, and the lower state kept. HSE06 and PBEsol repeated the main sites as single points on r²SCAN's structures, at 500 and 500 eV. The structures were scaled by 1.001 for PBEsol, which brings the pure host to that functional's own volume. HSE06 began from r²SCAN's spin, at the one k-point (¼, ¼, ¼) and with a coarser grid for the orbitals, and its energies add r²SCAN's change from those to its own mesh and grid. There is no spin–orbit coupling, and no vibration or temperature. Neighbours are listed out to 2.30 Å, or to 1.22 times the nearest one's distance if that is more. The clean fault's and the perfect crystal's values are from smaller cells, with their own meshes and cutoffs.", "known_errors": "No segregation energy has been checked against a measurement. Wider or longer cells moved ten guests' energies by 0.003 eV (3%) on average, and at most by 0.019. A search with about three times the starts, and harder shakes, changed one of 32 cases drawn at random by over 0.01 eV: an interstitial H, by 0.08. None of those guests had a lone pair. Any checks and tests that are quoted were made in another program, our DFT code, on like cells. On 33 cases in semiconductors, the two programs' segregation energies differed on average by 0.005 eV (2%) in r²SCAN and 0.004 (2%) in HSE06, and at most by 0.04 of 1.5 eV.", "segregation_energy_on_the_site_nearest_the_fault's_middle_eV": {"r2SCAN": 0.053, "HSE06": 0.048, "PBEsol": 0.044}, "agreement": "The methods agree on the sign. They span 0.009, or 19% of their mean size.", "lowest_site_near_the_fault": {"height_ang": 1.57, "segregation_energy_eV": {"r2SCAN": -0.006, "HSE06": -0.005, "PBEsol": -0.008}}, "sites": [{"height_ang": -0.95, "segregation_energy_eV": {"r2SCAN": 0.053, "HSE06": 0.048, "PBEsol": 0.044}, "r2SCAN": {"without_the_guest": {"stacking": "cubic", "neighbours_ang": "4 C at 1.884"}, "neighbours_ang": "3 C at 2.147, 1 C at 2.154", "move_off_the_site_ang": 0.0, "bader_charge_e": 1.1, "gap_on_a_mesh_that_misses_the_band_edges_eV": 2.46}}, {"height_ang": 1.57, "segregation_energy_eV": {"r2SCAN": -0.006, "HSE06": -0.005, "PBEsol": -0.008}, "r2SCAN": {"without_the_guest": {"stacking": "hexagonal", "neighbours_ang": "3 C at 1.885, 1 C at 1.893"}, "neighbours_ang": "3 C at 2.150, 1 C at 2.156", "move_off_the_site_ang": 0.0, "bader_charge_e": 1.1, "gap_on_a_mesh_that_misses_the_band_edges_eV": 2.44}}, {"height_ang": -3.46, "segregation_energy_eV": {"r2SCAN": 0.046}, "r2SCAN": {"without_the_guest": {"stacking": "cubic", "neighbours_ang": "3 C at 1.883, 1 C at 1.888"}, "neighbours_ang": "3 C at 2.147, 1 C at 2.155", "move_off_the_site_ang": 0.0, "bader_charge_e": 1.1, "gap_on_a_mesh_that_misses_the_band_edges_eV": 2.45}}, {"height_ang": 4.09, "segregation_energy_eV": {"r2SCAN": 0.083}, "r2SCAN": {"without_the_guest": {"stacking": "cubic", "neighbours_ang": "4 C at 1.884"}, "neighbours_ang": "4 C at 2.150", "move_off_the_site_ang": 0.03, "bader_charge_e": 1.1, "gap_on_a_mesh_that_misses_the_band_edges_eV": 2.42}}, {"height_ang": -13.53, "segregation_energy_eV": {"r2SCAN": 0.092}, "r2SCAN": {"without_the_guest": {"stacking": "cubic", "neighbours_ang": "4 C at 1.884"}, "neighbours_ang": "4 C at 2.149", "move_off_the_site_ang": 0.02, "bader_charge_e": 1.1, "gap_on_a_mesh_that_misses_the_band_edges_eV": 2.38}}, {"height_ang": 14.15, "role": "the reference", "stands_at_eV": 0.0, "r2SCAN": {"without_the_guest": {"stacking": "hexagonal", "neighbours_ang": "3 C at 1.885, 1 C at 1.892"}, "neighbours_ang": "3 C at 2.150, 1 C at 2.155", "move_off_the_site_ang": 0.01, "bader_charge_e": 1.1, "gap_on_a_mesh_that_misses_the_band_edges_eV": 2.39}}], "relaxation_volume_at_the_reference_from_the_cell's_pressure_r2SCAN_ang3": 12.4, "clean_fault_r2SCAN": {"energy_mJ_per_m2": -3.8, "expansion_along_the_normal_ang": -0.014, "volume_for_each_site_ang3": 10.31}, "perfect_crystal_r2SCAN": {"space_group": "P6_3mc (186)", "unstrained_cell_to_which_the_indices_refer": {"a_ang": 3.076, "b_ang": 3.076, "c_ang": 10.071, "alpha": 90.0, "beta": 90.0, "gamma": 120.0}, "bulk_modulus_at_fixed_shape_and_sites_GPa": 228, "unstrained_gap_on_its_own_denser_mesh_eV": 2.61}, "structures_r2SCAN": {"about": "The atoms are those nearest the guest, in Å from it, with z along the fault's normal.", "cell_ang": [[9.228, -5.328, 0.0], [0.0, 10.655, 0.0], [-1.538, -0.888, 30.199]], "at_a_height_of_-0.95_ang": ["Pb 0.000 0.000 0.000", "C -1.752 -1.011 -0.718", "C 0.000 2.023 -0.718", "C 1.752 -1.011 -0.718", "C 0.000 0.001 2.154", "Si -1.578 -2.706 -0.006", "Si 1.578 -2.706 -0.006", "Si 1.555 2.720 -0.007", "Si 3.133 -0.013 -0.006", "Si -3.133 -0.013 -0.006", "Si -1.555 2.720 -0.006", "Si -1.577 -0.910 -2.562", "Si 0.000 1.820 -2.562", "Si 1.576 -0.910 -2.562", "Si -1.560 0.901 2.581", "Si 0.000 -1.801 2.581", "Si 1.560 0.901 2.581"], "at_the_reference": ["Pb 0.000 0.000 0.000", "C -1.750 -1.010 -0.732", "C 1.751 -1.010 -0.732", "C 0.001 2.021 -0.732", "C 0.001 0.001 2.155", "Si -1.581 -2.703 -0.015", "Si 1.582 -2.702 -0.015", "Si -3.131 -0.018 -0.015", "Si -1.549 2.721 -0.015", "Si 1.551 2.721 -0.015", "Si 3.132 -0.018 -0.015", "Si -1.560 -0.900 2.577", "Si 1.562 -0.900 2.577", "Si 0.001 1.803 2.578", "Si -1.575 -0.910 -2.574", "Si 0.001 1.819 -2.574", "Si 1.576 -0.910 -2.574"]}, "run_times": ["r²SCAN relaxation of the perfect crystal, in VASP (8 atoms): 614 s on 16 vCPUs (AMD EPYC).", "r²SCAN relaxation of a fault, with single points of it and of the perfect crystal, in VASP (24 atoms): 585 s on 32 vCPUs (AMD EPYC).", "a search of a guest's sites and forms on the learned potential PET-MAD (288 atoms): 141 s on 16 vCPUs (Intel Xeon).", "r²SCAN runs of the wide cell without a guest, in VASP, 2 runs (288 atoms): 1,056 to 6,563 s each on 32 vCPUs (AMD EPYC).", "r²SCAN relaxation and single point of a guest at one site, in VASP, 6 runs (288 atoms): 4,684 to 5,409 s each on 32 vCPUs (AMD EPYC).", "HSE06 single points on r²SCAN's structures, in VASP, 3 runs (288 atoms): 2,384 to 3,483 s each on 32 vCPUs (AMD EPYC, Intel Xeon).", "PBEsol search for the perfect crystal's volume, in VASP (8 atoms): 41 s on 16 vCPUs (AMD EPYC).", "PBEsol single points on r²SCAN's structures, in VASP, 3 runs (288 atoms): 471 to 606 s each on 32 vCPUs (AMD EPYC)."]}